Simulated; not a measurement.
{"property": "local vibrational modes of a defect", "host": "silicon", "formula": "Si", "defect": "S on a site of Si paired with Te on a site of Si", "symbol": "S_Si–Te_Si", "charge": "0", "space_group_of_the_host": "Fd-3m", "series": ["Local modes of S on a site of Si paired with another defect, in silicon", "Local modes of S_Si–Te_Si in silicon, by charge", "Local modes of S_Si–Te_Si(0) across hosts"], "method": "Every value is calculated by DFT, and not measured, in the plane-wave PAW program VASP 6.6.1, and is in the meta-GGA r²SCAN unless it's under another method's name. The cell has 216 sites, on the lattice of r²SCAN in our DFT code, with one mean-value k-point, a cutoff of 500 eV and the PAW files S_GW, Si and Te_GW. Each run began with a rough one in PBEsol. The form and spin that it starts from were the lowest at this charge in HSE06, in a search of many sites, shapes and spins in our DFT code, on an earlier build, in which this charge is stable for some Fermi levels. That leaves out states whose carrier spreads into the host's bands. Such a search misses a lower form in about 4% of cases. r²SCAN relaxed that start, and moved the light atom (S#1) by ±0.02 Å along three axes. The other force constants began as the perfect supercell's in r²SCAN, with guessed springs for new bonds. Those that a local mode needs were then calculated, by further moves along it, until at least 95% of it lay along calculated moves. That analysis is by our own code. To compare methods, r²SCAN, the screened hybrid HSE06 and the GGAs PBEsol and RPBE were each set to relax the defect in a cell of 64 sites with one k-point, and to move one light atom there along its stiffest axis. All keep that one lattice. Each method's own would change its values. There is no dispersion term, spin–orbit coupling, temperature or zero-point expansion of the lattice.", "lab_check": "For modes of heavier atoms, r²SCAN passed a check against 45 measured lines in semiconductors, with none in an oxide. It found no mode for one. Its harmonic values of the rest were 2.0% off on average and 9% at worst, and its changes between defects in one host were 8% off, with the right sign in 269 of the 270 that were over 3%. HSE06 was about 2% off, and PBEsol and RPBE 3 to 4% too low. Over both H and heavier atoms, 45 isotope shifts were 4.6% off. Most of the measured lines were read in abstracts, reviews and tables, and no mode in a gap of the host's bands was among them.", "known_error": "In four defects in silicon, a 2×2×2 k-mesh changed the local modes in this cell by at most 1.3%. But it changed the two of H beside Pt by 6% and 25%, and H beside Ag didn't converge on it, so a defect with a deep level and a soft bond can be much further off. Harder PAW files at 950 eV changed 115 defects' modes by 0.5% on average and 7% at most. Moving every atom changed three defects' by at most 0.2%. A mode near a band's edge can count as local in one cell and not in another, and one can be missed if it's weakly localised, above all in a gap, or if it lies mostly on a displaced neighbour. Under 1,000 cm⁻¹ HSE06's values, which come from its forces, are now and then rough. ", "definitions": "A local mode here lies outside the perfect crystal's phonon bands (over 1% above their top, or in a gap and 2.5% clear of them), and has at least 30% of its kinetic energy on the light atoms and their neighbours. The defect's other atoms may have modes of their own, which are given apart, and only where they were calculated and lie over 2% above the bands. The point group is that of the atoms within about 3 Å of the defect, to 0.05 Å. Modes that it makes degenerate are given as one, at their mean, since the cell's shape and its k-points can split them, and can lower the point group too. Wavenumbers are harmonic unless they're called anharmonic, and are for each element's commonest isotope. Whether a mode shows in infrared absorption or Raman scattering isn't calculated. A light atom's force constants and own wavenumbers are with every other atom held, along its three principal axes, and aren't lines of a spectrum. Its quartiles are those of the wavenumbers among which its kinetic energy along that axis is shared once all atoms move. Inside the host's bands these are rough, since they rest mostly on the perfect crystal's force constants, and are no sharp lines. A small v is a vacancy.", "notes": ["In the search this charge was stable over less than 0.15 eV of Fermi levels in HSE06, so it may not occur in equilibrium.", "In r²SCAN an empty level lies only 0.24 eV above a filled one of the same spin, which can soften its modes too much."], "structure_in_r²SCAN": {"shape": "One S lies 0.79 Å from a 4-fold site of Si, with 3 Si at 2.31 Å. One Te lies on a 4-fold site of Si, with 3 Si at 2.57 Å and 1 S at 3.22 Å. Those two atoms are 3.22 Å apart.", "point_group": "C3v", "atoms_Å": {"S#1": "0.000 0.000 0.000", "Si#2": "1.009 -1.817 -1.009", "Si#3": "-1.820 1.008 -1.011", "Si#4": "1.010 1.008 1.822", "Te#5": "-1.857 -1.857 1.859"}, "largest_force_left_eV/Å": 0.007}, "electrons_in_r²SCAN": {"net_spin_μB": 0, "least_gap_within_one_spin_at_the_k_point_eV": 0.24, "energies_of_other_net_spins_above_it_unrelaxed_with_64_sites_and_one_k_point_eV": {"2 μB": 0.33}}, "top_of_the_host's_phonon_bands_in_r²SCAN": "519 cm⁻¹, from the force constants of a perfect cell of 216 sites.", "local_modes": "In r²SCAN none was found about S#1, whose motion is shared among the host's own modes, or only weakly localised.", "light_atoms_in_r²SCAN": [{"atom": "S#1", "neighbours_Å": {"Si#2": 2.31, "Si#3": 2.313, "Si#4": 2.315}, "principal_axes": [{"axis": "0.47 -0.81 -0.34", "force_constant_eV/Å²": 8.63, "own_wavenumber_cm⁻¹": 271, "quartiles_cm⁻¹": [180, 290, 320]}, {"axis": "0.67 0.07 0.74", "force_constant_eV/Å²": 8.47, "own_wavenumber_cm⁻¹": 268, "quartiles_cm⁻¹": [180, 290, 320]}, {"axis": "-0.58 -0.58 0.58", "force_constant_eV/Å²": 3.84, "own_wavenumber_cm⁻¹": 181, "quartiles_cm⁻¹": [160, 180, 190]}]}], "own_wavenumber_of_S#1_along_its_stiffest_axis": {"by_method_with_64_sites_and_one_k_point_cm⁻¹": {"r²SCAN": 269, "HSE06": 278, "PBEsol": 266, "RPBE": 266}, "methods'_range_as_%_of_their_mean": 4.6}, "bonds_by_method_with_64_sites_and_one_k_point_Å": {"mean from S#1 to Si#2, Si#3 and Si#4": {"r²SCAN": 2.314, "HSE06": 2.312, "PBEsol": 2.317, "RPBE": 2.324}}, "host_crystal": {"primitive_cell_Å": ["0.0000 2.7221 -2.7221", "-2.7221 -2.7221 0.0000", "0.0000 2.7221 2.7221"], "supercell_matrices": {"216 sites": [[-3, -6, -3], [-3, 0, 3], [-3, 0, -3]], "64 sites": [[-2, -4, -2], [-2, 0, 2], [-2, 0, -2]]}}, "run_times": ["r²SCAN relaxation, force constants and local modes, in VASP, in the main cell (216 atoms): 2,772 s on 32 vCPUs (AMD EPYC).", "r²SCAN relaxation and displacements, in VASP, in the small cell (64 atoms): 238 s on 16 vCPUs (Intel Xeon).", "HSE06 relaxation and displacements, in VASP, in the small cell (64 atoms): 257 s on 16 vCPUs (Intel Xeon).", "PBEsol relaxation and displacements, in VASP, in the small cell (64 atoms): 108 s on 16 vCPUs (Intel Xeon).", "RPBE relaxation and displacements, in VASP, in the small cell (64 atoms): 121 s on 16 vCPUs (AMD EPYC).", "r²SCAN single point at another spin, in VASP, in the small cell (64 atoms): 63 s on 16 vCPUs (AMD EPYC)."]}